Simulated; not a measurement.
{"property": "local vibrational modes of a defect", "host": "fluorite CaF₂", "formula": "CaF2", "defect": "O on a site of F paired with an interstitial H", "symbol": "O_F–H_i", "charge": "0", "space_group_of_the_host": "Fm-3m", "series": ["Local modes of an interstitial H paired with another defect, in fluorite CaF₂", "Local modes of O_F–H_i in fluorite CaF₂, by charge", "Local modes of O_F–H_i(0) across hosts"], "method": "Every value is calculated by DFT, and not measured, in the plane-wave PAW program VASP 6.6.1, and is in the meta-GGA r²SCAN unless it's under another method's name. The cell has 72 sites, on the lattice of r²SCAN in our DFT code, with one mean-value k-point, a cutoff of 500 eV and the PAW files Ca_sv_GW, F_GW_new, H_GW and O_GW_new. Each run began with a rough one in PBEsol. The form and spin that it starts from were the lowest at this charge in HSE06, in a search of many sites, shapes and spins in our DFT code, on an earlier build, in which this charge is stable for some Fermi levels. That leaves out states whose carrier spreads into the host's bands. Such a search misses a lower form in about 4% of cases. r²SCAN relaxed that start, and moved each light atom (H#1 and O#2) by ±0.02 Å along three axes. The other force constants began as the perfect supercell's in r²SCAN, with guessed springs for new bonds. Those that a local mode needs were then calculated, by further moves along it, until at least 95% of it lay along calculated moves. That analysis is by our own code. To compare methods, the screened hybrid HSE06 and the GGAs PBEsol and RPBE were each set to relax the defect in that cell, and to move it there along the highest of those modes, up to three (only the highest of a degenerate set), allowing for a small change in their shape. As a check, r²SCAN did the same in a larger cell, of 120 sites. All keep that one lattice. Each method's own would change its values. A stretch's anharmonic levels solve Schrödinger's equation on r²SCAN's curve along that mode alone. That leaves out its coupling to bends, rotation and the neighbours' own motion, which matters most for H between two atoms or in a strong hydrogen bond. There is no dispersion term, spin–orbit coupling, temperature or zero-point expansion of the lattice.", "lab_check": "For modes of H, r²SCAN passed a check against 43 measured lines, mostly stretches, in Si, Ge, III–V and II–VI compounds and oxides. Taking the anharmonic fundamental where one is given, it was 3.3% off on average and 12% at worst, and its changes between defects in one host were 15% off, with the right sign in all 61 that were over 3%. Ten of those stretches have only a harmonic value, which was 5% too high on average. With the same anharmonic shifts, HSE06 was about 4% off (mostly too high), PBEsol 6% (mostly too low) and RPBE 3%. For modes of heavier atoms, r²SCAN passed a check against 45 measured lines in semiconductors, with none in an oxide. It found no mode for one. Its harmonic values of the rest were 2.0% off on average and 9% at worst, and its changes between defects in one host were 8% off, with the right sign in 269 of the 270 that were over 3%. HSE06 was about 2% off, and PBEsol and RPBE 3 to 4% too low. Over both H and heavier atoms, 45 isotope shifts were 4.6% off. Most of the measured lines were read in abstracts, reviews and tables, and no mode in a gap of the host's bands was among them.", "known_error": "In 95 defects in oxides, nitrides and other crystals with wide gaps, a cell of about twice this size changed local modes by 0.5% on average and 2.6% at most, but for one that relaxed otherwise. A 2×2×2 k-mesh changed those of about 120 defects by 0.2% on average and 3% at most. Harder PAW files at 950 eV changed 115 defects' modes by 0.5% on average and 7% at most. Moving every atom changed three defects' by at most 0.2%. A mode near a band's edge can count as local in one cell and not in another, and one can be missed if it's weakly localised, above all in a gap, or if it lies mostly on a displaced neighbour. Under 1,000 cm⁻¹ HSE06's values, which come from its forces, are now and then rough. ", "definitions": "A local mode here lies outside the perfect crystal's phonon bands (over 1% above their top, or in a gap and 2.5% clear of them), and has at least 30% of its kinetic energy on the light atoms and their neighbours. The defect's other atoms may have modes of their own, which are given apart, and only where they were calculated and lie over 2% above the bands. The point group is that of the atoms within about 3 Å of the defect, to 0.05 Å. Modes that it makes degenerate are given as one, at their mean, since the cell's shape and its k-points can split them, and can lower the point group too. Wavenumbers are harmonic unless they're called anharmonic, and are for each element's commonest isotope. Whether a mode shows in infrared absorption or Raman scattering isn't calculated. A light atom's force constants and own wavenumbers are with every other atom held, along its three principal axes, and aren't lines of a spectrum. Its quartiles are those of the wavenumbers among which its kinetic energy along that axis is shared once all atoms move. Inside the host's bands these are rough, since they rest mostly on the perfect crystal's force constants, and are no sharp lines. A small v is a vacancy.", "structure_in_r²SCAN": {"shape": "One H lies between the sites, with 1 O at 0.96 Å, 3 F at 2.31 Å and 3 Ca at 2.33 Å. One O lies on a 4-fold site of F, with 1 H at 0.96 Å, 4 Ca at 2.40 Å and 6 F at 2.69 to 2.82 Å. Those two atoms are 0.96 Å apart.", "point_group": "C3v", "atoms_Å": {"H#1": "0.000 0.000 0.000", "O#2": "-0.556 -0.556 0.556", "F#3": "2.132 -0.626 0.621", "F#4": "-0.619 -0.621 -2.135", "F#5": "-0.625 2.135 0.623", "Ca#6": "-2.074 0.756 -0.755", "Ca#7": "0.757 -2.075 -0.755", "Ca#8": "0.756 0.757 2.075", "Ca#9": "-1.941 -1.942 1.943", "F#10": "-0.616 -0.618 3.375", "F#11": "-0.618 -3.374 0.618", "F#12": "-3.375 -0.619 0.617"}, "largest_force_left_eV/Å": 0.004}, "electrons_in_r²SCAN": {"net_spin_μB": 0, "least_gap_within_one_spin_at_the_k_point_eV": 7.25, "energies_of_other_net_spins_above_it_unrelaxed_eV": {"2 μB": 7.36}}, "top_of_the_host's_phonon_bands_in_r²SCAN": "440 cm⁻¹, from the force constants of a perfect cell of 120 sites. Those lack the long-range field of the longest longitudinal optical waves, which may lie higher, or in a gap. Without that field a gap among the optical bands can also close, and a mode in it then isn't listed.", "local_modes": [{"r²SCAN_wavenumber_cm⁻¹": 3743, "degeneracy": 1, "lies": "752% above the host's phonon bands", "motion": "It mainly stretches O#2–H#1.", "shares_of_its_kinetic_energy": {"H#1": 0.94, "O#2": 0.06}, "moves_for_a_longest_of_1": {"H#1": "0.58 0.58 -0.58", "O#2": "-0.04 -0.04 0.04"}, "changes_of_bonds_with_those_moves": {"H#1–O#2": 1.06, "H#1–Ca#6": 0.14, "H#1–Ca#7": 0.14, "H#1–Ca#8": 0.14}, "direction_of_H#1's_move": "0° from a ⟨111⟩ direction", "isotopes_in_r²SCAN": [{"change": "D in place of H at H#1", "wavenumber_cm⁻¹": 2727, "shift_cm⁻¹": -1016.4, "ratio_of_H's_to_D's": 1.373}, {"change": "¹⁸O in place of ¹⁶O at O#2", "wavenumber_cm⁻¹": 3730, "shift_cm⁻¹": -12.6}], "anharmonic_in_r²SCAN": {"fundamental_cm⁻¹": 3585, "change_from_the_harmonic_%": -4.2, "first_overtone_cm⁻¹": 7010, "fundamental_with_D_cm⁻¹": 2643, "ratio_of_H's_to_D's": 1.356, "change_in_O#2–H#1_in_Å_and_energy_in_eV": ["-0.248 2.963", "-0.124 0.512", "0.000 0.000", "0.124 0.286", "0.248 0.889", "0.372 1.583"]}, "by_method_cm⁻¹": {"r²SCAN": 3743, "HSE06": 3827, "PBEsol": 3621, "RPBE": 3684, "r²SCAN in the larger cell": 3750}, "methods'_range_as_%_of_their_mean": 5.5}, {"r²SCAN_wavenumber_cm⁻¹": 803, "degeneracy": 2, "split_in_this_cell_into_cm⁻¹": [805, 802], "lies": "83% above the host's phonon bands", "motion": "H#1 moves across its bond to O#2: a bend, or wag.", "shares_of_its_kinetic_energy": {"H#1": 0.95}, "isotopes_in_r²SCAN": [{"change": "D in place of H at H#1", "wavenumber_cm⁻¹": 583, "shift_cm⁻¹": -220.4, "ratio_of_H's_to_D's": 1.378}], "by_method_cm⁻¹": {"r²SCAN": 805, "HSE06": 797, "PBEsol": 761, "RPBE": 790, "r²SCAN in the larger cell": 808}, "methods'_range_as_%_of_their_mean": 5.5}], "light_atoms_in_r²SCAN": [{"atom": "H#1", "neighbours_Å": {"O#2": 0.963, "Ca#6": 2.333, "Ca#7": 2.334, "Ca#8": 2.334}, "nearest_N_O_or_F_that_it_faces": "F#3, at 2.31 Å from it and 2.69 Å from O#2, with an angle of 103° at the H", "principal_axes": [{"axis": "-0.58 -0.58 0.58", "force_constant_eV/Å²": 48.8, "own_wavenumber_cm⁻¹": 3629, "quartiles_cm⁻¹": [3740, 3740, 3740]}, {"axis": "-0.79 0.58 -0.21", "force_constant_eV/Å²": 2.3, "own_wavenumber_cm⁻¹": 788, "quartiles_cm⁻¹": [800, 800, 800]}, {"axis": "0.22 0.57 0.79", "force_constant_eV/Å²": 2.28, "own_wavenumber_cm⁻¹": 785, "quartiles_cm⁻¹": [800, 800, 800]}], "harmonic_zero_point_energy_saved_by_D_meV": 92}, {"atom": "O#2", "neighbours_Å": {"H#1": 0.963, "Ca#6": 2.397, "Ca#8": 2.398, "Ca#7": 2.398, "Ca#9": 2.4, "F#3": 2.689, "F#5": 2.692, "F#4": 2.693, "F#11": 2.82, "F#10": 2.82, "F#12": 2.82}, "principal_axes": [{"axis": "-0.58 -0.58 0.58", "force_constant_eV/Å²": 54.5, "own_wavenumber_cm⁻¹": 963, "quartiles_cm⁻¹": [220, 320, 380]}, {"axis": "-0.79 0.56 -0.23", "force_constant_eV/Å²": 6.27, "own_wavenumber_cm⁻¹": 327, "quartiles_cm⁻¹": [240, 340, 390]}, {"axis": "0.19 0.59 0.78", "force_constant_eV/Å²": 6.21, "own_wavenumber_cm⁻¹": 325, "quartiles_cm⁻¹": [240, 340, 390]}]}], "bonds_by_method_Å": {"H#1–O#2": {"r²SCAN": 0.963, "HSE06": 0.958, "PBEsol": 0.975, "RPBE": 0.968, "r²SCAN in the larger cell": 0.963}, "H#1···F#3": {"r²SCAN": 2.307, "HSE06": 2.308, "PBEsol": 2.302, "RPBE": 2.304, "r²SCAN in the larger cell": 2.311}}, "host_crystal": {"primitive_cell_Å": ["2.7193 -2.7193 0.0000", "-2.7193 0.0000 -2.7193", "2.7193 2.7193 0.0000"], "supercell_matrices": {"72 sites": [[-2, -3, 0], [-2, -3, -3], [2, -1, 1]]}}, "run_times": ["r²SCAN relaxation, force constants and local modes, in VASP, in the small cell (73 atoms): 3,429 s on 16 vCPUs (AMD EPYC).", "HSE06 relaxation and displacements, in VASP, in the small cell (73 atoms): 1,339 s on 32 vCPUs (AMD EPYC).", "PBEsol relaxation and displacements, in VASP, in the small cell (73 atoms): 313 s on 16 vCPUs (Intel Xeon).", "RPBE relaxation and displacements, in VASP, in the small cell (73 atoms): 236 s on 16 vCPUs (AMD EPYC).", "r²SCAN relaxation and displacements, in VASP, in the main cell (121 atoms): 1,484 s on 16 vCPUs (AMD EPYC).", "r²SCAN single point at another spin, in VASP, in the small cell (73 atoms): 347 s on 16 vCPUs (AMD EPYC)."]}